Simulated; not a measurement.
{"material": "P6₃/mmc BN(0001) on I4/mmm Ba₂HfS₄(101)", "family": "junctions of semiconductors and insulators", "design": {"substrate": "Ba2HfS4", "film": "BN", "fit": 1}, "method": "One abrupt interface between two stoichiometric slabs in vacuum, at 0 K, with the film strained to the substrate. Indices are on the axes of each space group's standard setting. Each crystal was relaxed beforehand in r²SCAN+rVV10 in VASP. The learned potential PET-MAD ranked its faces and endings, and with D3 chose the arrangement, and but for magnetic metals and some other magnets set the film's thinning and inner displacements and each slab's far face, which DFT holds as they are. r²SCAN+rVV10 in our DFT code (PAW, 480 eV, dipole correction) relaxed up to 6 Å on each side of the interface, and the same atoms of each slab alone, for up to three pairs of endings. The values are those of the pair with the highest work of separation less the cost of its two cuts, which is the potential's less what the bare slabs gain in DFT. Band edges are those of the unstrained bulk crystals in HSE06, plus any spin–orbit shift from r²SCAN in VASP, lined up by the atoms' potentials in each slab's middle, and followed to the interface along any field there.", "check_against_measurements": {"summary": "The valence offsets were compared with published measurements on 103 pairs, whatever face was measured, and the conduction offsets on 40, many of them derived from measured gaps. They were 0.91 and 0.93 eV off (root mean square). Half of the valence offsets were within 0.38 eV, but 19 missed by over 1 eV, and the worst by 3.9 eV. Sorted afterwards, those with a face that is said to be made neutral by a partly filled plane, or with a warning of a field, did no better than predicting no change, and those with a gap of over 6 eV were about 1.2 eV off. The work and the dipole are unchecked. About a fifth of the library was added after this comparison: most of its magnets, ordered alloys and semimetals, every crystal of over 24 atoms, and those with Pr, Nd or a noble gas.", "properties": {"valence offset": {"bar": "missed, with a mean error in a change of 0.92 eV, against a bar of 0.35 and 1.76 for predicting no change", "least_change_taken_as_resolved": "0.95 eV"}, "conduction offset": {"bar": "missed, with a mean error in a change of 0.70 eV, against a bar of 0.35 and 1.42 for predicting no change", "least_change_taken_as_resolved": "0.95 eV"}}}, "known_limit": "Our DFT code often warns that a k-mesh, which is shifted off Γ, lacks the crystal's symmetry. For 107 bulk crystals with that warning, the HSE06 gaps were within 0.1 eV of VASP's. Its effect on the slabs is untested.", "warnings": ["Nothing tests how far the two crystals would react in time, or whether this interface could be grown. Other faces, endings or oxygen contents can give very different values."], "caution": "Some of these results are doubtful; see the notes after them.", "substrate": {"formula": "Ba2HfS4", "space_group": "I4/mmm", "lattice_lengths_A": [4.922, 4.922, 15.737], "face": "(101)", "cells_in_the_ending": 2, "outer_planes_before_relaxing": "Ba, S₂ at 0.9 Å, Hf₂S₂ at 1.7 Å, S₂ at 2.4 Å", "on_the_relaxed_bare_face": "each element's outermost atom lies at a depth of 0.0 Å for Ba, 0.5 Å for S and 1.2 Å for Hf", "hse06_gap_eV": 1.62, "r2scan_rvv10_gap_without_spin_orbit_coupling_eV": 1.15, "spin_orbit_coupling_included": true, "bare_ionisation_energy_eV": 5.17, "bare_electron_affinity_eV": 3.55}, "film": {"formula": "BN", "space_group": "P6_3/mmc", "lattice_lengths_A": [2.502, 2.502, 6.471], "face": "(0001)", "cells_in_the_ending": 1, "outer_planes_before_relaxing": "BN, BN at 3.2 Å", "on_the_relaxed_bare_face": "each element's outermost atom lies at a depth of 0.0 Å for N and 0.0 Å for B", "note": "The lattice lengths are the unstrained crystal's, and the bare levels the strained film's.", "hse06_gap_eV": 5.52, "r2scan_rvv10_gap_without_spin_orbit_coupling_eV": 4.72, "spin_orbit_coupling_included": false, "bare_ionisation_energy_eV": 6.21, "bare_electron_affinity_eV": 0.69}, "fit": "16 cells of BN(0001) on 2 of Ba₂HfS₄(101), with [5-720] along [11-1], in 81.2 Å² and 262 atoms; the film is strained by −1.7% and −4.9% in the plane and −1.8% along its normal", "values": {"valence_offset_eV": -1.0, "conduction_offset_eV": 2.89, "work_of_separation_J_per_m2": 0.37, "shortest_distance_across_A": 2.99, "interface_dipole_eV": 0.04, "alignment": "straddling (type I), with the lower conduction edge in Ba₂HfS₄ and the higher valence edge in Ba₂HfS₄"}, "standard_errors": {"work_of_separation_J_per_m2": 0.03, "valence_offset_eV": 0.44, "conduction_offset_eV": 0.44, "interface_dipole_eV": 0.14, "shortest_distance_across_A": 0.06}, "definitions": {"valence_offset_eV": "The film's valence edge less the substrate's.", "conduction_offset_eV": "The film's conduction edge less the substrate's.", "work_of_separation_J_per_m2": "The energy to part the interface into two relaxed slabs, with the film still strained.", "shortest_distance_across_A": "The shortest distance between an atom of the substrate and one of the film.", "interface_dipole_eV": "How far joining raises the film's levels against the substrate's, from where a common vacuum level puts them.", "standard_errors": "Rough allowances for tied endings, a field in a slab, charge in r²SCAN's bands or a semimetal's gap on the k-mesh. They aren't statistical, and leave out the method's own error."}, "search": ["the learned potential PET-MAD, with D3's dispersion, relaxed 48 placings of 3 pairs of endings, and has a work of separation of 0.32 J/m² for this one", "Ba₂HfS₄(101) is made neutral by a partly filled outer plane, and ends, before relaxing and in 2 cells of its face, in Ba, S₂ at 0.9 Å, Hf₂S₂ at 1.7 Å, S₂ at 2.4 Å", "BN ends, before relaxing and in one cell of its face, in BN, BN at 3.2 Å"], "other_endings": ["in the same DFT with Ba₂HfS₄ ending in Ba, S₂ at 0.7 Å, Ba₂ at 1.3 Å, S₂ at 2.3 Å, which ranks 0.04 J/m² behind: valence offset −1.89 eV, conduction offset +2.00 eV, dipole −0.07 eV and work of separation 0.33 J/m², with a bare ionisation energy of 4.38 eV for Ba₂HfS₄ and N–Ba nearest across (its joined cell's furthest atom, of N, moved 1.34 Å; less sure, for a rearranged joined cell and a rearranged bare slab)", "in the same DFT with Ba₂HfS₄ ending in S, Ba₂ at 0.7 Å, S₂ at 1.6 Å, Hf₂S₂ at 2.3 Å, which ranks 0.04 J/m² behind: valence offset −1.18 eV, conduction offset +2.72 eV, dipole −0.24 eV and work of separation 0.31 J/m², with a bare ionisation energy of 5.27 eV for Ba₂HfS₄ and B–S nearest across (its joined cell's furthest atom, of N, moved 1.40 Å; less sure, for a rearranged joined cell and a rearranged bare slab)", "another pair of endings ties with the first, in this ranking or in the potential's alone, so its values could have come first"], "bonding": "shortest distance across 2.99 Å (N–Ba, the film's atom first); contacts within 1.17 times their covalent radii and 0.7 Å of both atoms' shortest: N–Ba 3.7 per nm² at 2.99–3.34 Å, B–Ba 3.7 per nm² at 3.18–3.27 Å", "structure": {"cell_A": [[-2.461, 8.245, 0.0], [-9.844, 0.0, 0.0], [0.0, 0.0, 56.0]], "symbols": "Ba S S Ba Ba S S Hf S Hf S S S Ba Ba S S Ba Ba S S Hf S Hf S S S Ba Ba S S Ba Ba S S Hf S Hf S S S Ba Ba S S Ba Ba S S Hf S Hf S S S Ba Ba S S Ba Ba S S Hf S Hf S S S Ba B N B N B N B N B N B N B N B N B N B N B N B N B N B N B N B N B N B N B N B N B N B N B N B N B N B N B N B N B N B N B N B N B N B N B N B N B N B N B N B N B N B N B N B N B N B N B N B N B N B N B N B N B N B N B N B N B N B N B N B N B N B N B N B N B N B N B N B N B N B N B N B N B N B N B N B N B N B N B N B N B N B N B N B N B N B N B N B N B N B N B N B N B N B N B N B N", "substrate_atoms": 70, "positions_from_the_learned_potential_A": [[-7.38, 4.72, 7.01], [-9.62, 6.88, 7.24], [-5.14, 6.89, 7.25], [-9.84, 0.33, 8.32], [-4.93, 0.47, 8.53], [-9.56, 3.41, 8.83], [-5.21, 3.46, 8.86], [-9.87, 5.87, 9.49], [-2.46, 5.72, 9.55], [-4.91, 5.89, 9.5], [-7.39, 5.95, 9.86], [-7.49, 0.06, 10.48], [-2.35, 0.1, 10.48], [-7.41, 3.07, 11.39], [-2.44, 3.05, 11.42], [-9.89, 5.14, 11.96], [-4.88, 5.16, 11.97], [-2.46, 7.28, 12.66], [-7.38, 7.28, 12.66], [-9.84, 1.97, 13.58], [-4.92, 1.97, 13.58], [-9.84, 4.41, 14.34], [-2.46, 4.41, 14.34], [-4.92, 4.41, 14.34], [-7.38, 4.41, 14.34], [-9.84, 6.85, 15.1], [-4.92, 6.85, 15.1], [-7.38, 1.54, 16.02], [-2.46, 1.54, 16.02], [-9.84, 3.67, 16.69], [-4.92, 3.67, 16.69], [-2.46, 5.81, 17.36], [-7.38, 5.81, 17.36], [-9.84, 0.5, 18.27], [-4.92, 0.5, 18.27], [-9.84, 2.94, 19.04], [-2.46, 2.94, 19.04], [-4.92, 2.94, 19.04], [-7.38, 2.94, 19.04], [-9.84, 5.38, 19.8], [-4.92, 5.38, 19.8], [-7.38, 0.07, 20.72], [-2.46, 0.07, 20.72], [-9.84, 2.2, 21.38], [-4.92, 2.2, 21.38], [-2.46, 4.34, 22.05], [-7.38, 4.34, 22.05], [-2.46, 7.27, 22.97], [-7.38, 7.27, 22.97], [-9.84, 1.47, 23.73], [-2.46, 1.47, 23.73], [-4.92, 1.47, 23.73], [-7.38, 1.47, 23.73], [-9.84, 3.89, 24.54], [-4.92, 3.89, 24.47], [-9.86, 6.79, 25.53], [-4.92, 6.82, 25.34], [-9.88, 0.65, 26.08], [-4.89, 0.72, 26.1], [-2.38, 2.85, 26.88], [-7.47, 2.83, 26.87], [-2.61, 5.86, 27.58], [-7.24, 5.86, 27.58], [-9.84, 0.11, 28.39], [-2.48, 0.02, 28.95], [-4.95, 0.03, 28.36], [-9.85, 8.01, 28.66], [-9.81, 2.39, 29.04], [-5.01, 2.33, 29.13], [-4.9, 5.26, 29.41], [-6.02, 5.54, 48.99], [-4.79, 6.22, 48.99], [-4.77, 6.28, 45.71], [-6.0, 5.6, 45.71], [-6.01, 5.57, 42.45], [-4.78, 6.24, 42.46], [-4.78, 6.24, 39.28], [-6.01, 5.57, 39.28], [-6.0, 5.49, 35.54], [-4.77, 6.18, 35.39], [-4.71, 6.93, 32.19], [-5.93, 6.23, 32.04], [-3.56, 5.54, 48.99], [-2.33, 6.22, 48.99], [-2.31, 6.28, 45.71], [-3.54, 5.6, 45.71], [-3.55, 5.57, 42.45], [-2.32, 6.24, 42.46], [-2.32, 6.24, 39.28], [-3.55, 5.57, 39.28], [-3.54, 5.49, 35.53], [-2.31, 6.17, 35.35], [-2.24, 6.92, 32.03], [-3.49, 6.23, 31.97], [-4.79, 3.48, 48.99], [-3.56, 4.15, 48.99], [-3.54, 4.21, 45.71], [-4.77, 3.54, 45.71], [-4.78, 3.5, 42.45], [-3.55, 4.18, 42.46], [-3.55, 4.18, 39.28], [-4.78, 3.51, 39.28], [-4.77, 3.45, 36.06], [-3.54, 4.13, 35.9], [-3.48, 4.84, 32.28], [-4.71, 4.18, 32.53], [-10.95, 5.54, 48.99], [-9.72, 6.22, 48.99], [-9.69, 6.28, 45.71], [-10.92, 5.6, 45.71], [-10.93, 5.57, 42.45], [-9.7, 6.24, 42.46], [-9.7, 6.24, 39.28], [-10.93, 5.57, 39.28], [-10.92, 5.49, 35.5], [-9.69, 6.17, 35.35], [-9.63, 6.93, 31.97], [-10.86, 6.23, 31.86], [-2.33, 3.48, 48.99], [-10.95, 4.15, 48.99], [-10.92, 4.21, 45.71], [-2.31, 3.54, 45.71], [-2.32, 3.5, 42.45], [-10.93, 4.18, 42.46], [-10.93, 4.18, 39.28], [-2.32, 3.51, 39.28], [-2.31, 3.45, 36.05], [-10.92, 4.13, 35.87], [-10.86, 4.83, 32.11], [-2.25, 4.16, 32.36], [-3.56, 1.42, 48.99], [-2.33, 2.09, 48.99], [-2.31, 2.15, 45.71], [-3.54, 1.48, 45.71], [-3.55, 1.44, 42.45], [-2.32, 2.12, 42.46], [-2.32, 2.12, 39.28], [-3.55, 1.45, 39.28], [-3.54, 1.37, 36.12], [-2.31, 2.05, 36.26], [-2.24, 2.8, 32.73], [-3.47, 2.11, 32.92], [-8.49, 5.54, 48.99], [-7.26, 6.22, 48.99], [-7.23, 6.28, 45.71], [-8.46, 5.6, 45.71], [-8.47, 5.57, 42.45], [-7.24, 6.24, 42.46], [-7.24, 6.24, 39.28], [-8.47, 5.57, 39.28], [-8.46, 5.49, 35.51], [-7.23, 6.17, 35.37], [-7.18, 6.93, 32.09], [-8.39, 6.23, 31.88], [-9.72, 3.48, 48.99], [-8.49, 4.15, 48.99], [-8.46, 4.21, 45.71], [-9.69, 3.54, 45.71], [-9.7, 3.5, 42.45], [-8.47, 4.18, 42.46], [-8.47, 4.18, 39.28], [-9.7, 3.51, 39.28], [-9.69, 3.45, 36.03], [-8.46, 4.13, 35.87], [-8.4, 4.84, 32.15], [-9.63, 4.16, 32.31], [-1.1, 1.42, 48.99], [-9.72, 2.09, 48.99], [-9.69, 2.15, 45.71], [-1.08, 1.48, 45.71], [-1.09, 1.44, 42.45], [-9.7, 2.12, 42.46], [-9.7, 2.12, 39.28], [-1.09, 1.45, 39.28], [-1.08, 1.37, 36.11], [-9.69, 2.05, 36.24], [-9.63, 2.8, 32.67], [-1.01, 2.12, 32.86], [-4.79, 7.6, 48.99], [-1.1, 0.03, 48.99], [-1.08, 0.09, 45.71], [-4.77, 7.66, 45.71], [-4.78, 7.63, 42.45], [-1.09, 0.06, 42.46], [-1.09, 0.06, 39.28], [-4.78, 7.63, 39.28], [-4.77, 7.57, 35.61], [-1.08, 0.0, 35.77], [-1.01, 0.73, 32.62], [-2.24, 0.03, 32.56], [-7.26, 3.48, 48.99], [-6.03, 4.15, 48.99], [-6.0, 4.21, 45.71], [-7.23, 3.54, 45.71], [-7.24, 3.5, 42.45], [-6.01, 4.18, 42.46], [-6.01, 4.18, 39.28], [-7.24, 3.51, 39.28], [-7.23, 3.45, 36.05], [-6.0, 4.13, 35.9], [-5.95, 4.85, 32.34], [-7.18, 4.17, 32.43], [-8.49, 1.42, 48.99], [-7.26, 2.09, 48.99], [-7.23, 2.15, 45.71], [-8.46, 1.48, 45.71], [-8.47, 1.44, 42.45], [-7.24, 2.12, 42.46], [-7.24, 2.12, 39.28], [-8.47, 1.45, 39.28], [-8.46, 1.37, 36.09], [-7.23, 2.05, 36.24], [-7.17, 2.79, 32.75], [-8.4, 2.11, 32.82], [-2.33, 7.6, 48.99], [-8.49, 0.03, 48.99], [-8.46, 0.09, 45.71], [-2.31, 7.66, 45.71], [-2.32, 7.63, 42.45], [-8.47, 0.06, 42.46], [-8.47, 0.06, 39.28], [-2.32, 7.63, 39.28], [-2.31, 7.57, 35.58], [-8.46, 0.0, 35.74], [-8.4, 0.73, 32.53], [-9.64, 0.05, 32.36], [-6.02, 1.42, 48.99], [-4.79, 2.09, 48.99], [-4.77, 2.15, 45.71], [-6.0, 1.48, 45.71], [-6.01, 1.44, 42.45], [-4.78, 2.12, 42.46], [-4.78, 2.12, 39.28], [-6.01, 1.45, 39.28], [-6.0, 1.37, 36.11], [-4.77, 2.05, 36.26], [-4.71, 2.79, 32.81], [-5.95, 2.1, 32.92], [-9.72, 7.6, 48.99], [-6.03, 0.03, 48.99], [-6.0, 0.09, 45.71], [-9.69, 7.66, 45.71], [-9.7, 7.63, 42.45], [-6.01, 0.06, 42.46], [-6.01, 0.06, 39.28], [-9.7, 7.63, 39.28], [-9.69, 7.57, 35.58], [-6.0, 0.0, 35.75], [-5.95, 0.72, 32.6], [-7.17, 0.05, 32.35], [-7.26, 7.6, 48.99], [-3.56, 0.03, 48.99], [-3.54, 0.09, 45.71], [-7.23, 7.66, 45.71], [-7.24, 7.63, 42.45], [-3.55, 0.06, 42.46], [-3.55, 0.06, 39.28], [-7.24, 7.63, 39.28], [-7.23, 7.57, 35.6], [-3.54, 0.0, 35.79], [-3.48, 0.72, 32.67], [-4.71, 0.05, 32.45]], "relaxed_positions_A": [[-7.38, 4.72, 7.01], [-9.62, 6.88, 7.24], [-5.14, 6.89, 7.25], [-9.84, 0.33, 8.32], [-4.93, 0.47, 8.53], [-9.56, 3.41, 8.83], [-5.21, 3.46, 8.86], [-9.87, 5.87, 9.49], [-2.46, 5.72, 9.55], [-4.91, 5.89, 9.5], [-7.39, 5.95, 9.86], [-7.49, 0.06, 10.48], [-2.35, 0.1, 10.48], [-7.41, 3.07, 11.39], [-2.44, 3.05, 11.42], [-9.89, 5.14, 11.96], [-4.88, 5.16, 11.97], [-2.46, 7.28, 12.66], [-7.38, 7.28, 12.66], [-9.84, 1.97, 13.58], [-4.92, 1.97, 13.58], [-9.84, 4.41, 14.34], [-2.46, 4.41, 14.34], [-4.92, 4.41, 14.34], [-7.38, 4.41, 14.34], [-9.84, 6.85, 15.1], [-4.92, 6.85, 15.1], [-7.38, 1.54, 16.02], [-2.46, 1.54, 16.02], [-9.84, 3.67, 16.69], [-4.92, 3.67, 16.69], [-2.46, 5.81, 17.36], [-7.38, 5.81, 17.36], [-9.84, 0.5, 18.27], [-4.92, 0.5, 18.27], [-9.84, 2.94, 19.04], [-2.46, 2.94, 19.04], [-4.92, 2.94, 19.04], [-7.38, 2.94, 19.04], [-9.84, 5.38, 19.8], [-4.92, 5.38, 19.8], [-7.38, 0.07, 20.72], [-2.46, 0.07, 20.72], [-9.84, 2.2, 21.38], [-4.92, 2.2, 21.38], [-2.46, 4.34, 22.05], [-7.38, 4.34, 22.05], [-2.46, 7.27, 22.97], [-7.38, 7.27, 22.97], [-9.84, 1.47, 23.73], [-2.46, 1.47, 23.73], [-4.92, 1.47, 23.73], [-7.38, 1.47, 23.73], [-9.85, 3.89, 24.52], [-4.92, 3.89, 24.47], [-9.87, 6.79, 25.53], [-4.91, 6.83, 25.33], [-9.88, 0.67, 26.08], [-4.88, 0.71, 26.09], [-2.38, 2.87, 26.86], [-7.45, 2.83, 26.84], [-2.61, 5.89, 27.55], [-7.22, 5.86, 27.55], [-9.83, 0.13, 28.4], [-2.48, 0.02, 28.97], [-4.94, 0.02, 28.35], [-9.84, 7.99, 28.66], [-9.78, 2.44, 29.0], [-5.02, 2.35, 29.06], [-4.89, 5.25, 29.39], [-6.01, 5.59, 48.95], [-4.78, 6.26, 48.95], [-4.75, 6.32, 45.67], [-5.98, 5.65, 45.67], [-6.0, 5.61, 42.42], [-4.77, 6.29, 42.42], [-4.77, 6.29, 39.24], [-6.0, 5.61, 39.24], [-6.0, 5.49, 35.51], [-4.76, 6.17, 35.35], [-4.72, 6.95, 32.16], [-5.94, 6.24, 32.0], [-3.55, 5.59, 48.95], [-2.32, 6.26, 48.95], [-2.29, 6.32, 45.67], [-3.52, 5.65, 45.67], [-3.53, 5.61, 42.42], [-2.3, 6.29, 42.42], [-2.3, 6.29, 39.24], [-3.54, 5.61, 39.24], [-3.53, 5.49, 35.5], [-2.31, 6.17, 35.31], [-2.25, 6.94, 32.01], [-3.5, 6.24, 31.95], [-4.78, 3.53, 48.95], [-3.55, 4.2, 48.95], [-3.52, 4.26, 45.67], [-4.75, 3.59, 45.67], [-4.77, 3.55, 42.42], [-3.54, 4.23, 42.42], [-3.54, 4.23, 39.24], [-4.77, 3.55, 39.24], [-4.76, 3.45, 36.06], [-3.53, 4.13, 35.89], [-3.48, 4.86, 32.31], [-4.72, 4.2, 32.55], [-10.93, 5.59, 48.95], [-9.7, 6.26, 48.95], [-9.68, 6.32, 45.67], [-10.91, 5.65, 45.67], [-10.92, 5.61, 42.42], [-9.69, 6.29, 42.42], [-9.69, 6.29, 39.24], [-10.92, 5.61, 39.24], [-10.92, 5.49, 35.46], [-9.69, 6.17, 35.3], [-9.64, 6.95, 31.95], [-10.87, 6.24, 31.85], [-2.32, 3.53, 48.95], [-10.93, 4.2, 48.95], [-10.91, 4.26, 45.67], [-2.29, 3.59, 45.67], [-2.3, 3.55, 42.42], [-10.92, 4.23, 42.42], [-10.92, 4.23, 39.24], [-2.3, 3.55, 39.24], [-2.3, 3.45, 36.04], [-10.92, 4.13, 35.85], [-10.87, 4.86, 32.16], [-2.25, 4.19, 32.44], [-3.55, 1.46, 48.95], [-2.32, 2.14, 48.95], [-2.29, 2.2, 45.67], [-3.52, 1.53, 45.67], [-3.53, 1.49, 42.42], [-2.3, 2.16, 42.42], [-2.3, 2.17, 39.24], [-3.54, 1.49, 39.24], [-3.53, 1.37, 36.1], [-2.3, 2.05, 36.24], [-2.25, 2.82, 32.78], [-3.49, 2.12, 32.94], [-8.47, 5.59, 48.95], [-7.24, 6.26, 48.95], [-7.21, 6.32, 45.67], [-8.45, 5.65, 45.67], [-8.46, 5.61, 42.42], [-7.23, 6.29, 42.42], [-7.23, 6.29, 39.24], [-8.46, 5.61, 39.24], [-8.46, 5.49, 35.47], [-7.22, 6.17, 35.33], [-7.18, 6.94, 32.07], [-8.4, 6.25, 31.87], [-9.7, 3.53, 48.95], [-8.47, 4.2, 48.95], [-8.45, 4.26, 45.67], [-9.68, 3.59, 45.67], [-9.69, 3.55, 42.42], [-8.46, 4.23, 42.42], [-8.46, 4.23, 39.24], [-9.69, 3.55, 39.24], [-9.69, 3.45, 36.02], [-8.46, 4.13, 35.86], [-8.41, 4.86, 32.19], [-9.64, 4.19, 32.37], [-1.09, 1.46, 48.95], [-9.7, 2.14, 48.95], [-9.68, 2.2, 45.67], [-1.06, 1.53, 45.67], [-1.07, 1.49, 42.42], [-9.69, 2.16, 42.42], [-9.69, 2.17, 39.24], [-1.07, 1.49, 39.24], [-1.07, 1.37, 36.09], [-9.68, 2.05, 36.22], [-9.64, 2.82, 32.71], [-1.02, 2.12, 32.88], [-4.78, 7.65, 48.95], [-1.09, 0.08, 48.95], [-1.06, 0.14, 45.67], [-4.75, 7.71, 45.67], [-4.77, 7.67, 42.42], [-1.07, 0.1, 42.42], [-1.07, 0.1, 39.24], [-4.77, 7.68, 39.24], [-4.76, 7.57, 35.58], [-1.07, -0.0, 35.75], [-1.02, 0.74, 32.61], [-2.25, 0.05, 32.54], [-7.24, 3.53, 48.95], [-6.01, 4.2, 48.95], [-5.98, 4.26, 45.67], [-7.21, 3.59, 45.67], [-7.23, 3.55, 42.42], [-6.0, 4.23, 42.42], [-6.0, 4.23, 39.24], [-7.23, 3.55, 39.24], [-7.23, 3.45, 36.04], [-6.0, 4.13, 35.89], [-5.96, 4.87, 32.36], [-7.19, 4.2, 32.49], [-8.47, 1.46, 48.95], [-7.24, 2.14, 48.95], [-7.21, 2.2, 45.67], [-8.45, 1.53, 45.67], [-8.46, 1.49, 42.42], [-7.23, 2.16, 42.42], [-7.23, 2.17, 39.24], [-8.46, 1.49, 39.24], [-8.45, 1.37, 36.07], [-7.22, 2.05, 36.23], [-7.18, 2.81, 32.77], [-8.41, 2.12, 32.84], [-2.32, 7.65, 48.95], [-8.47, 0.08, 48.95], [-8.45, 0.14, 45.67], [-2.29, 7.71, 45.67], [-2.3, 7.67, 42.42], [-8.46, 0.1, 42.42], [-8.46, 0.1, 39.24], [-2.3, 7.68, 39.24], [-2.3, 7.57, 35.55], [-8.46, 0.0, 35.71], [-8.41, 0.75, 32.51], [-9.64, 0.07, 32.32], [-6.01, 1.46, 48.95], [-4.78, 2.14, 48.95], [-4.75, 2.2, 45.67], [-5.98, 1.53, 45.67], [-6.0, 1.49, 42.42], [-4.77, 2.16, 42.42], [-4.77, 2.17, 39.24], [-6.0, 1.49, 39.24], [-5.99, 1.36, 36.09], [-4.76, 2.05, 36.24], [-4.72, 2.81, 32.83], [-5.95, 2.12, 32.91], [-9.7, 7.65, 48.95], [-6.01, 0.08, 48.95], [-5.98, 0.14, 45.67], [-9.68, 7.71, 45.67], [-9.69, 7.67, 42.42], [-6.0, 0.1, 42.42], [-6.0, 0.1, 39.24], [-9.69, 7.68, 39.24], [-9.69, 7.57, 35.53], [-6.0, 0.0, 35.72], [-5.96, 0.74, 32.57], [-7.18, 0.07, 32.32], [-7.24, 7.65, 48.95], [-3.55, 0.08, 48.95], [-3.52, 0.14, 45.67], [-7.21, 7.71, 45.67], [-7.23, 7.67, 42.42], [-3.54, 0.1, 42.42], [-3.54, 0.1, 39.24], [-7.23, 7.68, 39.24], [-7.22, 7.57, 35.56], [-3.53, -0.0, 35.76], [-3.49, 0.73, 32.67], [-4.72, 0.06, 32.42]], "largest_force_eV_per_A": 0.072}, "notes_on_the_results": {"warnings": ["Ba₂HfS₄'s bare levels, and so the dipole, are those of its partly filled plane, and may be far from a real surface's. So may the line-up, where the crystals hardly bond.", "In the slab of BN, the elements' potentials have shifted from the bulk's by amounts that differ by 0.31 eV, and their mean places its edges.", "The joined cell has rearranged, moving an atom of N in BN by 1.2 Å, and another search could end elsewhere.", "Alone, the slab of BN has rearranged, moving an atom of N by 1.3 Å. Its bare levels are that slab's, and the work is measured against it."]}, "run_times": ["structure search with the learned potential PET-MAD and D3 (262 atoms): 1,476 s on 16 vCPUs (AMD EPYC).", "r²SCAN+rVV10 potentials and edges of a bulk crystal in our DFT code, 2 runs (4 to 7 atoms): 3 to 10 s each on 16 vCPUs (AMD EPYC).", "HSE06 band edges of a bulk crystal in our DFT code, 2 runs (4 to 7 atoms): 4 to 9 s each on 16 vCPUs (AMD EPYC).", "r²SCAN+rVV10 relaxation of a slab in our DFT code, 7 runs (70 to 262 atoms): 105 to 1,589 s each on 16 vCPUs (Intel Xeon).", "r²SCAN+rVV10 single point of a slab in our DFT code, 7 runs (70 to 262 atoms): 79 to 385 s each on 16 vCPUs (Intel Xeon)."]}